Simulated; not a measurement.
{"series": "Wet etching by H₃O⁺ (hydrolysis), with 3 further water molecules: Si–H, with OH or GeH₃ on the centre", "what_changes": "the number of GeH₃ groups on the centre", "about": "These values are gathered from the members' own records, and the series may have further members that aren't given here. A pair of members is compared in the methods that have both. The methods disagree on it if two put it in opposite orders, each by more than any stated margin, and it's otherwise too close to tell if one is within that margin. Signs are counted likewise. A percentage is null where the mean size is within the margin. Agreement between methods doesn't show that they're right.", "quantities": [{"quantity": "the free-energy barrier at 25 °C, in kJ/mol, as the largest rise from the separate reactants, their complex or an intermediate", "methods_and_checks": ["Each cluster is a free molecule, whose name gives the bond that breaks after a dash, or as atoms 1 and 2 of its SMILES, and one step's rate isn't a film's etch rate. The functionals' values are def2-TZVPD single points by PySCF 2.15.1, in SMD water unless another continuum is named, on B3LYP-D4's structures, which a learned potential proposed, and with B3LYP-D4's vibrations. Any CCSD(T) is Psi4 1.11's DLPNO, with MP2's correction to the basis limit and ωB97M-V's solvation. The separate reactants are the cluster alone, and the etchant with its waters, each at 1 mol/L but for water, which is pure. Every method's barrier is along the path whose top is the lowest found by ωB97M-V, though it may start from a minimum beside that path, and every method's highest free energy is on that same path, which needn't be the lowest by the other methods. These calculations missed their check against measurements. ωB97M-V's barriers are 13 kJ/mol (17%) off on average for molecules in water, and order 49 of 53 clearly different pairs rightly, but its differences are about as far off as the measured ones are large. Against films' etch rates it's 27 kJ/mol (30%) off for Si, Ge and their compounds, and 44 (54%) too low for metals' oxides. It orders only 24 of 35 clear pairs of films rightly, and wrongly makes nitride faster than silica in dilute HF, and Ge slower than Si in H₂O₂.", "H₃O⁺ has to stay beside the bond, and one of its own few waters attacks, so its barrier is probably higher than in a bath. ", "Water's own path also runs in such a bath, so a barrier above water's doesn't mean that this etchant slows the step."], "members": [{"member": "Si(OH)₃–H", "note": "Associative. Its record lists a doubt.", "PBE0-D3(BJ)": 113.9, "r²SCAN-D4": 99.6, "LC-ωPBE-D3(BJ)": 122.7, "CCSD(T)": 127.7, "ωB97M-V in C-PCM": 123.6}, {"member": "Si(GeH₃)₃–H", "note": "Direct.", "PBE0-D3(BJ)": 134.5, "r²SCAN-D4": 130.5, "LC-ωPBE-D3(BJ)": 140.1, "ωB97M-V in C-PCM": 158.6}]}, {"quantity": "the path's highest free energy above the separate reactants at 25 °C, in kJ/mol", "methods_and_checks": ["Each cluster is a free molecule, whose name gives the bond that breaks after a dash, or as atoms 1 and 2 of its SMILES, and one step's rate isn't a film's etch rate. The functionals' values are def2-TZVPD single points by PySCF 2.15.1, in SMD water unless another continuum is named, on B3LYP-D4's structures, which a learned potential proposed, and with B3LYP-D4's vibrations. Any CCSD(T) is Psi4 1.11's DLPNO, with MP2's correction to the basis limit and ωB97M-V's solvation. The separate reactants are the cluster alone, and the etchant with its waters, each at 1 mol/L but for water, which is pure. Every method's barrier is along the path whose top is the lowest found by ωB97M-V, though it may start from a minimum beside that path, and every method's highest free energy is on that same path, which needn't be the lowest by the other methods. These calculations missed their check against measurements. ωB97M-V's barriers are 13 kJ/mol (17%) off on average for molecules in water, and order 49 of 53 clearly different pairs rightly, but its differences are about as far off as the measured ones are large. Against films' etch rates it's 27 kJ/mol (30%) off for Si, Ge and their compounds, and 44 (54%) too low for metals' oxides. It orders only 24 of 35 clear pairs of films rightly, and wrongly makes nitride faster than silica in dilute HF, and Ge slower than Si in H₂O₂.", "H₃O⁺ has to stay beside the bond, and one of its own few waters attacks, so its barrier is probably higher than in a bath. ", "Water's own path also runs in such a bath, so a barrier above water's doesn't mean that this etchant slows the step."], "members": [{"member": "Si(OH)₃–H", "PBE0-D3(BJ)": 113.9, "r²SCAN-D4": 99.6, "LC-ωPBE-D3(BJ)": 122.7, "CCSD(T)": 127.7, "ωB97M-V in C-PCM": 123.6}, {"member": "Si(GeH₃)₃–H", "PBE0-D3(BJ)": 134.5, "r²SCAN-D4": 130.5, "LC-ωPBE-D3(BJ)": 140.1, "ωB97M-V in C-PCM": 158.6}]}]}